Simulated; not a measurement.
{"material": "F-43m GaN(110) on Pnnm In₄Te₃(010)", "family": "junctions of semiconductors and insulators", "design": {"substrate": "In4Te3", "film": "GaN F-43m", "fit": 1}, "method": "One abrupt interface between two stoichiometric slabs in vacuum, at 0 K, with the film strained to the substrate. Indices are on the axes of each space group's standard setting. Each crystal was relaxed beforehand in r²SCAN+rVV10 in VASP. The learned potential PET-MAD ranked its faces and endings, and with D3 chose the arrangement, and but for magnetic metals and some other magnets set the film's thinning and inner displacements and each slab's far face, which DFT holds as they are. r²SCAN+rVV10 in our DFT code (PAW, 480 eV, dipole correction) relaxed up to 6 Å on each side of the interface, and the same atoms of each slab alone, for up to three pairs of endings. The values are those of the pair with the highest work of separation less the cost of its two cuts, which is the potential's less what the bare slabs gain in DFT. Band edges are those of the unstrained bulk crystals in HSE06, plus any spin–orbit shift from r²SCAN in VASP, lined up by the atoms' potentials in each slab's middle, and followed to the interface along any field there.", "check_against_measurements": {"summary": "The valence offsets were compared with published measurements on 103 pairs, whatever face was measured, and the conduction offsets on 40, many of them derived from measured gaps. They were 0.91 and 0.93 eV off (root mean square). Half of the valence offsets were within 0.38 eV, but 19 missed by over 1 eV, and the worst by 3.9 eV. Sorted afterwards, those with a face that is said to be made neutral by a partly filled plane, or with a warning of a field, did no better than predicting no change, and those with a gap of over 6 eV were about 1.2 eV off. The work and the dipole are unchecked. About a fifth of the library was added after this comparison: most of its magnets, ordered alloys and semimetals, every crystal of over 24 atoms, and those with Pr, Nd or a noble gas.", "properties": {"valence offset": {"bar": "missed, with a mean error in a change of 0.92 eV, against a bar of 0.35 and 1.76 for predicting no change", "least_change_taken_as_resolved": "0.95 eV"}, "conduction offset": {"bar": "missed, with a mean error in a change of 0.70 eV, against a bar of 0.35 and 1.42 for predicting no change", "least_change_taken_as_resolved": "0.95 eV"}}}, "known_limit": "Our DFT code often warns that a k-mesh, which is shifted off Γ, lacks the crystal's symmetry. For 107 bulk crystals with that warning, the HSE06 gaps were within 0.1 eV of VASP's. Its effect on the slabs is untested.", "warnings": ["Only those faces of In₄Te₃ that have small cells were tried, so it may have one of lower energy.", "Nothing tests how far the two crystals would react in time, or whether this interface could be grown. Other faces, endings or oxygen contents can give very different values."], "substrate": {"formula": "In4Te3", "space_group": "Pnnm", "lattice_lengths_A": [12.834, 15.778, 4.45], "face": "(010)", "cells_in_the_ending": 1, "outer_planes_before_relaxing": "InTe, In at 1.8 Å, Te at 2.7 Å", "on_the_relaxed_bare_face": "each element's outermost atom lies at a depth of 0.0 Å for Te and 0.4 Å for In", "hse06_gap_eV": 0.47, "r2scan_rvv10_gap_without_spin_orbit_coupling_eV": 0.36, "spin_orbit_coupling_included": true, "bare_ionisation_energy_eV": 4.57, "bare_electron_affinity_eV": 4.11}, "film": {"formula": "GaN", "space_group": "F-43m", "lattice_lengths_A": [4.497, 4.497, 4.497], "face": "(110)", "cells_in_the_ending": 1, "outer_planes_before_relaxing": "GaN, GaN at 1.6 Å", "on_the_relaxed_bare_face": "each element's outermost atom lies at a depth of 0.0 Å for N and 0.2 Å for Ga", "note": "The lattice lengths are the unstrained crystal's, and the bare levels the strained film's.", "hse06_gap_eV": 3.0, "r2scan_rvv10_gap_without_spin_orbit_coupling_eV": 2.14, "spin_orbit_coupling_included": true, "bare_ionisation_energy_eV": 6.64, "bare_electron_affinity_eV": 3.64}, "fit": "4 cells of GaN(110) on 1 of In₄Te₃(010), with [001] along [001], in 57.1 Å² and 138 atoms; the film is strained by +0.9% and −1.0% in the plane and +0.4% along its normal", "values": {"valence_offset_eV": -1.54, "conduction_offset_eV": 1.0, "work_of_separation_J_per_m2": 0.65, "shortest_distance_across_A": 2.24, "interface_dipole_eV": 0.53, "alignment": "straddling (type I), with the lower conduction edge in In₄Te₃ and the higher valence edge in In₄Te₃"}, "standard_errors": {}, "definitions": {"valence_offset_eV": "The film's valence edge less the substrate's.", "conduction_offset_eV": "The film's conduction edge less the substrate's.", "work_of_separation_J_per_m2": "The energy to part the interface into two relaxed slabs, with the film still strained.", "shortest_distance_across_A": "The shortest distance between an atom of the substrate and one of the film.", "interface_dipole_eV": "How far joining raises the film's levels against the substrate's, from where a common vacuum level puts them."}, "search": ["the learned potential PET-MAD, with D3's dispersion, relaxed 32 placings, and has a work of separation of 0.63 J/m² for this one", "In₄Te₃ ends, before relaxing and in one cell of its face, in InTe, In at 1.8 Å, Te at 2.7 Å", "GaN ends, before relaxing and in one cell of its face, in GaN, GaN at 1.6 Å"], "other_endings": [], "bonding": "shortest distance across 2.24 Å (N–In, the film's atom first); contacts within 1.17 times their covalent radii and 0.7 Å of both atoms' shortest: N–In 1.8 per nm² at 2.24 Å, Ga–In 1.8 per nm² at 2.71 Å, Ga–Te 1.8 per nm² at 2.73 Å", "structure": {"cell_A": [[4.45, 0.0, 0.0], [0.0, 12.834, 0.0], [0.0, 0.0, 60.48]], "symbols": "Te In In Te In In Te Te In In Te Te In In In In Te Te In In Te Te In In Te Te In In In In Te Te In In Te Te In In Te In In Te Ga N Ga N Ga N Ga N Ga N Ga N Ga N Ga N Ga N Ga N Ga N Ga N Ga N Ga N Ga N Ga N Ga N Ga N Ga N Ga N Ga N Ga N Ga N Ga N Ga N Ga N Ga N Ga N Ga N Ga N Ga N Ga N Ga N Ga N Ga N Ga N Ga N Ga N Ga N Ga N Ga N Ga N Ga N Ga N Ga N Ga N Ga N Ga N", "substrate_atoms": 42, "positions_from_the_learned_potential_A": [[4.45, 8.24, 7.56], [4.45, 11.35, 7.98], [2.22, 8.19, 9.32], [2.22, 10.95, 10.34], [2.23, 6.76, 11.71], [4.45, 10.9, 12.31], [2.23, 1.77, 12.11], [0.01, 8.15, 13.08], [2.22, 4.37, 13.23], [0.01, 0.58, 13.58], [0.0, 4.62, 15.1], [2.22, 10.92, 15.41], [2.22, 7.76, 15.49], [0.0, 1.87, 16.04], [0.0, 10.96, 17.2], [2.22, 5.08, 17.76], [2.22, 1.91, 17.83], [0.0, 8.21, 18.14], [0.0, 12.51, 19.52], [2.22, 8.41, 20.01], [0.0, 4.66, 20.18], [2.22, 11.08, 20.95], [0.0, 1.99, 21.12], [2.22, 6.1, 21.61], [2.22, 1.8, 22.99], [0.0, 8.33, 23.3], [0.0, 11.5, 23.38], [2.22, 4.54, 23.93], [2.22, 8.29, 25.09], [0.0, 1.34, 25.64], [0.0, 4.51, 25.72], [2.22, 11.04, 26.03], [2.23, 6.99, 27.58], [4.45, 10.79, 27.88], [2.23, 1.9, 28.02], [4.45, 8.23, 29.04], [2.09, 4.59, 29.09], [0.05, 0.4, 29.25], [4.37, 4.61, 31.08], [4.18, 1.79, 31.6], [1.34, 4.38, 33.78], [2.01, 1.2, 33.25], [1.28, 0.38, 52.7], [2.16, 1.98, 52.92], [3.3, 11.61, 51.36], [4.39, 0.38, 51.32], [1.07, 0.38, 49.71], [2.18, 11.61, 49.73], [3.29, 11.61, 48.13], [4.4, 0.38, 48.13], [1.06, 0.38, 46.54], [2.17, 11.61, 46.54], [3.29, 1.99, 44.94], [4.4, 0.38, 44.94], [1.06, 0.38, 43.35], [2.17, 1.99, 43.34], [3.29, 11.61, 41.75], [4.4, 0.38, 41.75], [1.07, 0.38, 40.17], [2.17, 11.61, 40.16], [3.31, 11.61, 38.59], [4.41, 0.38, 38.58], [1.1, 0.4, 36.97], [2.17, 11.61, 36.97], [3.52, 11.62, 35.6], [4.41, 0.39, 35.44], [1.28, 3.59, 52.7], [2.16, 5.19, 52.92], [3.3, 1.99, 51.36], [4.39, 3.59, 51.32], [1.07, 3.59, 49.71], [2.18, 1.99, 49.73], [3.29, 1.99, 48.13], [4.4, 3.59, 48.13], [1.06, 3.59, 46.54], [2.17, 1.99, 46.54], [3.29, 5.19, 44.94], [4.4, 3.59, 44.94], [1.06, 3.59, 43.35], [2.17, 5.19, 43.34], [3.29, 1.99, 41.75], [4.4, 3.59, 41.75], [1.07, 3.59, 40.16], [2.17, 1.99, 40.16], [3.3, 1.98, 38.58], [4.39, 3.59, 38.57], [1.06, 3.59, 36.99], [2.18, 2.01, 36.97], [3.4, 1.96, 35.46], [4.38, 3.62, 35.36], [1.28, 6.8, 52.7], [2.16, 8.4, 52.92], [3.3, 5.19, 51.36], [4.39, 6.8, 51.32], [1.07, 6.8, 49.71], [2.18, 5.19, 49.73], [3.29, 5.19, 48.13], [4.4, 6.8, 48.13], [1.06, 6.8, 46.54], [2.17, 5.19, 46.54], [3.29, 8.4, 44.94], [4.4, 6.8, 44.94], [1.06, 6.8, 43.35], [2.17, 8.4, 43.34], [3.29, 5.19, 41.75], [4.4, 6.8, 41.75], [1.06, 6.8, 40.16], [2.17, 5.2, 40.16], [3.29, 5.2, 38.59], [4.39, 6.8, 38.56], [1.05, 6.78, 36.93], [2.14, 5.19, 37.0], [3.31, 5.23, 35.47], [4.38, 6.76, 35.35], [1.28, 10.01, 52.7], [2.16, 11.61, 52.92], [3.3, 8.4, 51.36], [4.39, 10.01, 51.32], [1.07, 10.01, 49.71], [2.18, 8.4, 49.73], [3.29, 8.4, 48.13], [4.4, 10.01, 48.13], [1.06, 10.01, 46.54], [2.17, 8.4, 46.54], [3.29, 11.61, 44.94], [4.4, 10.01, 44.94], [1.06, 10.01, 43.35], [2.17, 11.61, 43.34], [3.29, 8.4, 41.75], [4.4, 10.01, 41.75], [1.06, 10.01, 40.16], [2.17, 8.4, 40.16], [3.29, 8.4, 38.58], [4.41, 10.0, 38.55], [1.09, 10.01, 36.92], [2.16, 8.38, 36.95], [3.52, 8.39, 35.58], [4.39, 10.0, 35.36]], "relaxed_positions_A": [[4.45, 8.24, 7.56], [4.45, 11.35, 7.98], [2.22, 8.19, 9.32], [2.22, 10.95, 10.34], [2.23, 6.76, 11.71], [4.45, 10.9, 12.31], [2.23, 1.77, 12.11], [0.01, 8.15, 13.08], [2.22, 4.37, 13.23], [0.01, 0.58, 13.58], [0.0, 4.62, 15.1], [2.22, 10.92, 15.41], [2.22, 7.76, 15.49], [0.0, 1.87, 16.04], [0.0, 10.96, 17.2], [2.22, 5.08, 17.76], [2.22, 1.91, 17.83], [0.0, 8.21, 18.14], [0.0, 12.51, 19.52], [2.22, 8.41, 20.01], [0.0, 4.66, 20.18], [2.22, 11.08, 20.95], [0.0, 1.99, 21.12], [2.22, 6.1, 21.61], [2.22, 1.8, 22.99], [0.0, 8.33, 23.3], [0.0, 11.5, 23.38], [2.22, 4.54, 23.93], [2.22, 8.29, 25.09], [0.0, 1.34, 25.64], [0.0, 4.51, 25.72], [2.22, 11.04, 26.03], [2.24, 7.03, 27.61], [4.45, 10.81, 27.87], [2.23, 1.95, 28.02], [4.45, 8.28, 29.06], [2.12, 4.62, 29.12], [0.04, 0.43, 29.23], [4.4, 4.66, 31.08], [4.18, 1.82, 31.58], [1.34, 4.34, 33.79], [2.01, 1.24, 33.24], [1.28, 0.38, 52.71], [2.16, 1.98, 52.93], [3.3, 11.61, 51.37], [4.39, 0.38, 51.33], [1.07, 0.38, 49.72], [2.18, 11.61, 49.74], [3.29, 11.61, 48.14], [4.39, 0.38, 48.14], [1.06, 0.38, 46.55], [2.17, 11.61, 46.55], [3.29, 1.98, 44.95], [4.39, 0.38, 44.95], [1.06, 0.38, 43.36], [2.17, 1.98, 43.36], [3.29, 11.61, 41.76], [4.39, 0.38, 41.76], [1.06, 0.38, 40.17], [2.17, 11.6, 40.17], [3.3, 11.6, 38.59], [4.41, 0.38, 38.59], [1.09, 0.39, 36.97], [2.17, 11.61, 36.98], [3.52, 11.61, 35.6], [4.41, 0.38, 35.44], [1.28, 3.58, 52.71], [2.16, 5.19, 52.93], [3.3, 1.98, 51.37], [4.39, 3.58, 51.33], [1.07, 3.58, 49.72], [2.18, 1.98, 49.74], [3.29, 1.98, 48.14], [4.39, 3.58, 48.14], [1.06, 3.58, 46.55], [2.17, 1.98, 46.55], [3.29, 5.19, 44.95], [4.39, 3.58, 44.95], [1.06, 3.58, 43.36], [2.17, 5.19, 43.36], [3.29, 1.98, 41.76], [4.39, 3.58, 41.76], [1.06, 3.59, 40.17], [2.17, 1.98, 40.17], [3.29, 1.98, 38.59], [4.38, 3.59, 38.58], [1.05, 3.58, 36.99], [2.17, 2.01, 36.98], [3.41, 1.95, 35.48], [4.37, 3.61, 35.37], [1.28, 6.79, 52.71], [2.16, 8.4, 52.93], [3.3, 5.19, 51.37], [4.39, 6.79, 51.33], [1.07, 6.79, 49.72], [2.18, 5.19, 49.74], [3.29, 5.19, 48.14], [4.39, 6.79, 48.14], [1.06, 6.79, 46.55], [2.17, 5.19, 46.55], [3.29, 8.4, 44.95], [4.39, 6.79, 44.95], [1.06, 6.79, 43.36], [2.17, 8.4, 43.36], [3.29, 5.19, 41.76], [4.39, 6.79, 41.76], [1.06, 6.8, 40.16], [2.16, 5.19, 40.17], [3.28, 5.2, 38.59], [4.39, 6.8, 38.57], [1.04, 6.78, 36.94], [2.13, 5.18, 37.01], [3.29, 5.22, 35.46], [4.36, 6.75, 35.35], [1.28, 10.0, 52.71], [2.16, 11.6, 52.93], [3.3, 8.4, 51.37], [4.39, 10.0, 51.33], [1.07, 10.0, 49.72], [2.18, 8.4, 49.74], [3.29, 8.4, 48.14], [4.39, 10.0, 48.14], [1.06, 10.0, 46.55], [2.17, 8.4, 46.55], [3.29, 11.61, 44.95], [4.39, 10.0, 44.95], [1.06, 10.0, 43.36], [2.17, 11.61, 43.36], [3.29, 8.4, 41.76], [4.39, 10.0, 41.76], [1.06, 10.0, 40.16], [2.17, 8.4, 40.17], [3.28, 8.4, 38.58], [4.41, 10.0, 38.56], [1.08, 10.0, 36.93], [2.15, 8.38, 36.95], [3.51, 8.39, 35.57], [4.39, 10.0, 35.36]], "largest_force_eV_per_A": 0.052}, "run_times": ["structure search with the learned potential PET-MAD and D3 (138 atoms): 321 s on 16 vCPUs (AMD EPYC).", "r²SCAN+rVV10 potentials and edges of a bulk crystal in our DFT code, 2 runs (2 to 28 atoms): 6 to 22 s each on 16 vCPUs (AMD EPYC, Intel Xeon).", "HSE06 band edges of a bulk crystal in our DFT code (28 atoms): 15 s on 60 vCPUs (AMD EPYC).", "HSE06 band edges of a bulk crystal in our DFT code (2 atoms): 4 s on 16 vCPUs (AMD EPYC).", "r²SCAN+rVV10 relaxation of a slab in our DFT code, 3 runs (42 to 138 atoms): 53 to 583 s each on 16 vCPUs (AMD EPYC).", "r²SCAN+rVV10 single point of a slab in our DFT code, 3 runs (42 to 138 atoms): 33 to 402 s each on 16 vCPUs (AMD EPYC)."]}